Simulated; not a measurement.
{"property": "nucleation of a metal on a surface: a small cluster, flat against heaped", "metal": "In", "atoms": 3, "substrate": "bare Ge(100), with buckled dimers (p(2×2))", "series": ["In clusters on bare Ge(100), with buckled dimers (p(2×2)), by the number of atoms", "Clusters of 3 atoms on bare Ge(100), with buckled dimers (p(2×2)), by the metal", "Clusters of 3 In atoms, by the substrate"], "slab": "The slab was cut from the bulk crystal, with 7 atomic layers and an H-capped back. The lowest 2 layers and their H are held. Its cell has 72 atoms. The p(2×2) buckling stands in for the real face's closely related c(4×2).", "method": "Plane-wave PAW DFT, with a dipole correction, a 2×2 k-mesh shifted off Γ and 0.03 eV of Gaussian smearing, from which the energies are extrapolated to none. r²SCAN+rVV10 (cutoff 510 eV) chose the structures. PBEsol (510 eV) and rev-vdW-DF2 (510 eV) relaxed those again wherever they give a value, with no wider search. All are on r²SCAN+rVV10's lattice. In the DFT code each final energy had a search for lower electronic states with collinear spins, which doesn't try every magnetic order. There is no spin–orbit, zero-point or thermal term, and no vibrations were calculated. The free atom is in each method's lowest state, which needn't be the real atom's.", "search": "The learned potentials PET-MAD-S v1.6.0 and PET-OMat-S v1.0.0 (with D3) and a third one relaxed 390 random, grown and altered starts, and any that split or came within 4.3 Å of its periodic image was dropped. r²SCAN+rVV10 at 450 eV on a 1×1 k-mesh shifted off Γ began to relax 11 of their low structures, and went on with 3, of which 3 had the full settings. A potential also chose some of the relaxations' steps, but every structure here ends on DFT's own forces (at most 0.06 eV/Å, or 0.08 in the other relaxed methods). In rev-vdW-DF2 the lone adatom is a lower one, at another site or spin than the one that is printed, from a separate search for its diffusion in the same cell. The clusters had no such search, so that is left out of the agreement on the binding's sign.", "definitions": "A cluster is heaped if an atom sits on top of others, or stands over 1.2 Å above one and clearly further from the slab, so an upright one counts. Any other is called flat, and can be tilted, puckered or even three-dimensional. Either may be a saddle. One under which a bond of the slab has parted counts apart, as reacted. Reactions, alloying and defects weren't searched for. But for their difference, the energies are of the lower of flat and heaped, and a positive binding is a gain.", "known_errors": "This method missed our own marks against measurements. In r²SCAN+rVV10, dimers' binding on metals had a median error of 47% (0.09 eV; always guessing the measured median gives 34%), too strong in 6 of 14, with the right sign in 10 of 11 changes over 0.1 eV. Lone atoms' binding, nearly all on metals, had a median error of 26% (0.53 eV; always guessing the measured median gives 15%), too strong in 21 of 26, with the right sign in 48 of 62 changes over 0.1 eV. Whether the flat cluster of six is the lower gave the observed wetting in 50 of 59 pairs, and wrongly said 'wets' in 9 and 'does not wet' in 0, while guessing that metals alone are wetted gets 50. No nitride, silica or passivated face was among these. A search of twice the effort from another seed, on 25 random pairs of this sort, ended over 0.1 eV lower for 8 of 129 structures and as much higher for 1 (by at most 1.2 eV, or 11% of that one's binding against free atoms). It found 6 forms that the first hadn't, and missed 3. With a denser mesh (and a metal one layer thicker) or a wider sheet, the binding per atom of 12 clusters of four against free atoms moved by at most 0.09 eV (2%). Heaped less flat moved by at most 0.11 eV (10% of its mean size), but for one case whose new search missed the lowest heap, by 2.0 eV.", "doubts": ["Some of these results are doubtful; see the notes after them."], "energies_eV": {"heaped less flat, for the whole cluster (positive if flat is lower)": {"r²SCAN+rVV10": 1.44, "PBEsol": 1.17, "rev-vdW-DF2": 1.02}, "binding per atom, against lone adatoms": {"r²SCAN+rVV10": 0.35, "PBEsol": 0.23, "rev-vdW-DF2": 0.07}, "binding of the last atom, against a lone adatom": {"r²SCAN+rVV10": 0.39, "PBEsol": 0.2, "rev-vdW-DF2": 0.01}, "binding per atom, against free atoms": {"r²SCAN+rVV10": 2.88, "PBEsol": 2.81, "rev-vdW-DF2": 2.51}}, "agreement_on_the_sign": {"heaped less flat, for the whole cluster (positive if flat is lower)": "all 3 methods agree", "binding per atom, against lone adatoms": "all 2 methods agree"}, "structures_in_r²SCAN+rVV10": {"surface_cell_ang": [[11.31, 0.0], [0.0, 11.31]], "flat": {"shape": "a line", "raised_atoms": 0, "distances_between_neighbours_ang": [2.93, 3.2], "each_atom's_nearest_in_the_slab_ang": ["Ge 2.71, Ge 2.76, Ge 3.00", "Ge 2.73, Ge 2.74", "Ge 2.74, Ge 2.75, Ge 3.04"], "heights_over_the_clean_slab's_highest_atom_but_H_ang": [1.04, 1.44, 1.1], "largest_move_of_a_slab_atom_but_H_ang": 0.54, "bader_charge_e": 1.0, "atoms'_Hirshfeld_moments_muB": [0.0, 0.0, 0.0], "moment_of_the_cell_muB": 1.0, "highest_filled_and_lowest_empty_level_on_the_mesh_from_the_vacuum_eV": [-4.4, -4.1], "binding_within_the_cluster_lifted_off_and_frozen_eV": 2.75, "binding_of_that_frozen_cluster_to_the_slab_eV": 5.9, "distance_to_its_periodic_image_ang": 8.1, "atoms_from_its_middle_ang": ["In 2.06 -2.20 -0.16", "In -2.16 2.22 0.25", "In 0.10 -0.02 -0.09"], "nearest_slab_atoms_ang": ["Ge 1.89 -4.53 -1.52", "Ge -1.12 3.92 -1.61", "Ge -3.91 1.17 -1.58", "Ge 0.70 2.09 -1.74", "Ge -2.06 -0.64 -1.67", "Ge 4.44 -1.73 -1.47", "Ge 2.75 -2.71 -3.03", "Ge -0.23 0.24 -3.10", "Ge -2.98 3.00 -2.95"]}, "heaped": {"shape": "planar", "raised_atoms": 1, "distances_between_neighbours_ang": [2.96, 2.96, 3.28], "each_atom's_nearest_in_the_slab_ang": ["Ge 4.96", "Ge 2.70, Ge 2.80, Ge 3.08", "Ge 2.67, Ge 2.86"], "heights_over_the_clean_slab's_highest_atom_but_H_ang": [3.66, 1.22, 1.23], "largest_move_of_a_slab_atom_but_H_ang": 0.41, "bader_charge_e": 0.76, "atoms'_Hirshfeld_moments_muB": [0.0, 0.0, 0.0], "moment_of_the_cell_muB": 0.0, "work_function_eV": 4.02, "binding_within_the_cluster_lifted_off_and_frozen_eV": 3.14, "binding_of_that_frozen_cluster_to_the_slab_eV": 4.07, "distance_to_its_periodic_image_ang": 8.9, "atoms_from_its_middle_ang": ["In -0.20 -0.15 1.62", "In 1.05 -1.26 -0.82", "In -0.86 1.41 -0.81"], "nearest_slab_atoms_ang": ["Ge -0.59 3.48 -2.47", "Ge 0.68 -3.34 -2.50", "Ge 3.29 -0.48 -2.31", "Ge -3.18 0.61 -2.27", "Ge 1.54 -1.43 -3.86", "Ge -1.46 1.57 -3.84"]}}, "lone_adatom": {"binding_against_the_free_atom_eV": {"r²SCAN+rVV10": 2.53, "PBEsol": 2.58, "rev-vdW-DF2": 2.44}, "in_r²SCAN+rVV10": {"each_atom's_nearest_in_the_slab_ang": ["Ge 2.74, Ge 2.77, Ge 3.12"], "heights_over_the_clean_slab's_highest_atom_but_H_ang": [1.28], "largest_move_of_a_slab_atom_but_H_ang": 0.48, "bader_charge_e": 0.43, "atoms'_Hirshfeld_moments_muB": [0.0], "moment_of_the_cell_muB": 1.0, "highest_filled_and_lowest_empty_level_on_the_mesh_from_the_vacuum_eV": [-4.59, -4.15]}}, "free_atom's_unpaired_electrons": {"r²SCAN+rVV10": 1.0, "PBEsol": 1.0, "rev-vdW-DF2": 1.0, "HSE06+D3(BJ)": 1.0}, "clean_slab_in_r²SCAN+rVV10": {"band_edges_from_the_vacuum_on_a_2x2_mesh_through_Gamma_eV": [-4.95, -4.65]}, "other_runs": "Those of the lone adatom, the clean slab and the other references are in this pair's record of two atoms, and each smaller cluster's in its own.", "notes_on_the_results": {"doubts": ["Under the flat cluster of 2, a slab atom over 4.5 Å away moved by 1.0 Å, so its energy may include a change of the surface itself.", "Under the flat cluster, a slab atom over 4.5 Å away moved by 0.5 Å, so its energy may include a change of the surface itself."]}, "run_times": ["relaxations with a learned potential, and not DFT, 4 runs (75 atoms): 1 to 15 s each on one shared H100.", "search for a cluster's structures on the learned potential PET-MAD-S v1.6.0 (75 atoms): 330 s on 8 vCPUs (Intel Xeon).", "search for a cluster's structures on the learned potential PET-OMat-S v1.0.0 (75 atoms): 277 s on 8 vCPUs (AMD EPYC).", "r²SCAN+rVV10 points of a first look at a cluster, in the DFT code, 8 runs (75 atoms): 11 to 15 s each on one H100.", "r²SCAN+rVV10 points of a first look at a cluster (first steps chosen on PET-MAD-S v1.6.0, corrected to them), in the DFT code, 2 runs (75 atoms): 19 s each on one H100.", "r²SCAN+rVV10 points of a first look at a cluster (first steps chosen on PET-OMat-S v1.0.0, corrected to them), in the DFT code (75 atoms): 17 s on one H100.", "r²SCAN+rVV10 points that relax a cluster, in the DFT code (75 atoms): 10 s on one H100.", "r²SCAN+rVV10 points that relax a cluster, with the search for lower states, in the DFT code, 3 runs (75 atoms): 32 to 35 s each on one H100.", "PBEsol points that relax a cluster, with the search for lower states, in the DFT code, 2 runs (75 atoms): 22 to 28 s each on one H100.", "rev-vdW-DF2 points that relax a cluster, with the search for lower states, in the DFT code, 2 runs (75 atoms): 18 to 21 s each on one H100.", "r²SCAN+rVV10 single points of a cluster lifted off its slab, with the search for lower states, in the DFT code, 2 runs (3 atoms): 13 to 16 s each on one H100."]}